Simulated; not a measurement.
{"material": "R-3m Bi(01-12) on P6₃mc AlN(10-10)", "family": "metals on semiconductors and insulators", "design": {"substrate": "AlN", "film": "Bi", "fit": 1}, "method": "One abrupt interface between two stoichiometric slabs in vacuum, at 0 K, with the film strained to the substrate. Indices are on the axes of each space group's standard setting. Each crystal was relaxed beforehand in r²SCAN+rVV10 in VASP. The learned potential PET-MAD ranked its faces and endings, and with D3 chose the arrangement, and but for magnetic metals and some other magnets set the film's thinning and inner displacements and each slab's far face, which DFT holds as they are. r²SCAN+rVV10 in our DFT code (PAW, 480 eV, dipole correction) relaxed up to 6 Å on each side of the interface, and the same atoms of each slab alone, for up to three pairs of endings. The values are those of the pair with the highest work of separation less the cost of its two cuts, which is the potential's less what the bare slabs gain in DFT. Band edges are those of the unstrained bulk crystals in HSE06, plus any spin–orbit shift from r²SCAN in VASP, lined up by the atoms' potentials in each slab's middle, and followed to the interface along any field there.", "check_against_measurements": {"summary": "The barriers were compared with published measurements on 249 pairs, whatever face was measured and with a pair's two barriers related by its measured gap, and were 0.45 eV off for electrons and 0.53 for holes (root mean square), with the largest misses on wide gaps. Their differences between two substrates under one metal beat predicting none, though for electrons only narrowly without the gaps of over 5 eV, but those between two metals on one substrate didn't: they were 0.44 eV off against 0.38, though 70% of those measured at 0.2 eV or more had the right sign. The works were compared with those of 62 pairs, mostly from liquid drops on ceramics or glass and then raised by 28% (the median by which the solid metals' calculated surface energies exceed their liquids' measured surface tensions), and were 0.76 J/m² too high on average, most of all on nitrides, SiC and diamond, and their differences were worse than predicting none (1.04 against 0.54 J/m²). The dipole is unchecked. Where two metals' barriers were calculated to differ by 0.65 eV or more, the measured difference was typically a third of that, so a ranking of metals is the calculation's, and may not hold in real contacts. The 25 electron barriers that were calculated at 0.6 eV or less, with 1.5 eV or more for holes, were 0.5 eV too low on average. About a fifth of the library was added after this comparison: most of its magnets, ordered alloys and semimetals, every crystal of over 24 atoms, and those with Pr, Nd or a noble gas. Eleven electron barriers with those metals, seven of them Cr's, were then 0.77 eV off, or 0.43 without Cr on BN, which was 2.2 eV too low. Three more were stopped unfinished.", "properties": {"electron barrier": {"bar": "missed, with an error in a change of substrate of 0.63 eV, against a bar of 0.40 and 1.31 for predicting no change", "least_change_taken_as_resolved": "0.65 eV"}, "hole barrier": {"bar": "missed, with an error in a change of substrate of 0.80 eV, against a bar of 0.40 and 1.71 for predicting no change", "least_change_taken_as_resolved": "0.8 eV"}}, "failed": {"a barrier's change between two metals on one substrate": "an error of 0.44 eV, against a bar of 0.40 and 0.38 for predicting no change", "work of separation": "an error in a change of 1.04 J/m², against a bar of 0.45 and 0.54 for predicting no change"}}, "known_limit": "Against measurements of liquid metals on crystals with a gap, this method's works of separation did worse than predicting no change. They are those of ideal, clean faces, and can be many times the measured ones, above all on diamond, SiC and nitrides.", "warnings": ["So thin a slab of Bi(01-12) tends to pair its four planes into two bilayers, and then lacks the bulk's interior.", "Nothing tests how far the two crystals would react in time, or whether this interface could be grown. Other faces, endings or oxygen contents can give very different values."], "caution": "Some of these results are doubtful; see the notes after them.", "substrate": {"formula": "AlN", "space_group": "P6_3mc", "lattice_lengths_A": [3.102, 3.102, 4.972], "face": "(10-10)", "cells_in_the_ending": 1, "outer_planes_before_relaxing": "AlN, AlN at 0.9 Å, AlN at 2.7 Å", "on_the_relaxed_bare_face": "each element's outermost atom lies at a depth of 0.0 Å for N and 0.2 Å for Al", "hse06_gap_eV": 5.64, "r2scan_rvv10_gap_without_spin_orbit_coupling_eV": 4.88, "spin_orbit_coupling_included": false, "bare_ionisation_energy_eV": 6.85, "bare_electron_affinity_eV": 1.21}, "film": {"formula": "Bi", "space_group": "R-3m", "lattice_lengths_A": [4.524, 4.524, 12.052], "face": "(01-12)", "cells_in_the_ending": 1, "outer_planes_before_relaxing": "Bi₂, Bi₂ at 3.4 Å", "note": "The lattice lengths are the unstrained crystal's, and the bare levels the strained film's.", "bare_work_function_eV": 4.04}, "fit": "2 cells of Bi(01-12) on 3 of AlN(10-10), with [01-1-1] along [0001], in 46.3 Å² and 100 atoms; the film is strained by +3.8% and +2.8% in the plane and −1.1% along its normal", "values": {"electron_barrier_eV": 3.1, "hole_barrier_eV": 2.55, "work_of_separation_J_per_m2": 0.85, "shortest_distance_across_A": 2.61, "interface_dipole_eV": -0.27}, "standard_errors": {}, "definitions": {"electron_barrier_eV": "The substrate's conduction edge less the Fermi level.", "hole_barrier_eV": "The Fermi level less the substrate's valence edge.", "work_of_separation_J_per_m2": "The energy to part the interface into two relaxed slabs, with the film still strained.", "shortest_distance_across_A": "The shortest distance between an atom of the substrate and one of the film.", "interface_dipole_eV": "How far joining raises the film's levels against the substrate's, from where a common vacuum level puts them."}, "search": ["the learned potential PET-MAD, with D3's dispersion, relaxed 32 placings, and has a work of separation of 0.80 J/m² for this one", "AlN ends, before relaxing and in one cell of its face, in AlN, AlN at 0.9 Å, AlN at 2.7 Å", "Bi ends, before relaxing and in one cell of its face, in Bi₂, Bi₂ at 3.4 Å"], "other_endings": [], "bonding": "shortest distance across 2.61 Å (Bi–N, the film's atom first); contacts within 1.17 times their covalent radii and 0.7 Å of both atoms' shortest: Bi–Al 2.2 per nm² at 2.85 Å", "structure": {"cell_A": [[0.0, 4.972, 0.0], [-9.305, 0.0, 0.0], [0.0, 0.0, 43.2]], "symbols": "Al N Al N Al N Al N Al N Al N Al N Al N Al N Al N Al N Al N Al N Al N Al N Al N Al N Al N Al N Al N Al N Al N Al N Al N Al N Al N Al N Al N Al N Al N Al N Al N Al N Al N Al N Al N Al N Al N Al N Al N Al N Al N Bi Bi Bi Bi Bi Bi Bi Bi Bi Bi Bi Bi Bi Bi Bi Bi", "substrate_atoms": 84, "positions_from_the_learned_potential_A": [[-3.1, 4.84, 7.29], [-3.1, 3.09, 7.09], [-4.65, 2.5, 7.86], [-4.65, 0.6, 7.92], [-4.65, 4.95, 9.77], [-4.65, 3.06, 9.73], [-6.2, 2.49, 10.61], [-6.2, 0.59, 10.62], [-3.1, 4.96, 12.41], [-3.1, 3.07, 12.41], [-4.65, 2.48, 13.31], [-4.65, 0.58, 13.31], [-4.65, 4.96, 15.1], [-4.65, 3.07, 15.1], [-6.2, 2.48, 15.99], [-6.2, 0.58, 15.99], [-3.1, 4.96, 17.78], [-3.1, 3.07, 17.78], [-4.65, 2.48, 18.68], [-4.65, 0.58, 18.68], [-4.65, 4.97, 20.47], [-4.65, 3.07, 20.48], [-6.2, 2.47, 21.34], [-6.21, 0.58, 21.35], [-3.13, 0.01, 23.17], [-3.09, 3.08, 23.18], [-4.65, 2.39, 23.96], [-4.65, 0.59, 23.98], [-0.0, 4.84, 7.29], [-0.0, 3.09, 7.09], [-1.55, 2.5, 7.86], [-1.55, 0.6, 7.92], [-1.55, 4.95, 9.77], [-1.55, 3.06, 9.73], [-3.1, 2.49, 10.61], [-3.1, 0.59, 10.62], [-0.0, 4.96, 12.41], [-0.0, 3.07, 12.41], [-1.55, 2.48, 13.31], [-1.55, 0.58, 13.31], [-1.55, 4.96, 15.1], [-1.55, 3.07, 15.1], [-3.1, 2.48, 15.99], [-3.1, 0.58, 15.99], [-0.0, 4.96, 17.78], [-0.0, 3.07, 17.78], [-1.55, 2.48, 18.68], [-1.55, 0.58, 18.68], [-1.55, 4.97, 20.47], [-1.55, 3.07, 20.48], [-3.1, 2.47, 21.35], [-3.09, 0.58, 21.35], [-0.0, 0.01, 23.19], [-9.3, 3.09, 23.14], [-1.54, 2.41, 23.89], [-1.56, 0.6, 24.01], [-6.21, 4.84, 7.29], [-6.2, 3.09, 7.09], [-7.75, 2.5, 7.86], [-7.76, 0.6, 7.92], [-7.76, 4.95, 9.77], [-7.76, 3.06, 9.73], [-0.0, 2.49, 10.61], [-0.0, 0.59, 10.62], [-6.2, 4.96, 12.41], [-6.2, 3.07, 12.41], [-7.75, 2.48, 13.31], [-7.75, 0.58, 13.31], [-7.75, 4.96, 15.1], [-7.75, 3.07, 15.1], [-9.3, 2.48, 15.99], [-9.3, 0.58, 15.99], [-6.2, 4.96, 17.78], [-6.2, 3.07, 17.78], [-7.75, 2.48, 18.68], [-7.75, 0.58, 18.68], [-7.75, 4.97, 20.47], [-7.75, 3.07, 20.48], [-9.3, 2.47, 21.31], [-9.3, 0.58, 21.37], [-6.17, 0.01, 23.17], [-6.21, 3.08, 23.18], [-7.76, 2.41, 23.89], [-7.74, 0.6, 24.01], [-2.36, 0.73, 36.11], [-4.68, 2.73, 36.09], [-4.67, 3.16, 33.06], [-2.35, 0.22, 33.06], [-7.02, 0.59, 29.68], [-4.67, 2.55, 29.62], [-4.66, 3.42, 26.64], [-2.2, 0.3, 26.49], [-7.01, 0.73, 36.11], [-0.03, 2.73, 36.09], [-0.02, 3.16, 33.06], [-7.0, 0.22, 33.06], [-2.32, 0.59, 29.68], [-0.01, 2.6, 29.72], [-0.01, 3.09, 26.65], [-7.12, 0.29, 26.47]], "relaxed_positions_A": [[-3.1, 4.84, 7.29], [-3.1, 3.09, 7.09], [-4.65, 2.5, 7.86], [-4.65, 0.6, 7.92], [-4.65, 4.95, 9.77], [-4.65, 3.06, 9.73], [-6.2, 2.49, 10.61], [-6.2, 0.59, 10.62], [-3.1, 4.96, 12.41], [-3.1, 3.07, 12.41], [-4.65, 2.48, 13.31], [-4.65, 0.58, 13.31], [-4.65, 4.96, 15.1], [-4.65, 3.07, 15.1], [-6.2, 2.48, 15.99], [-6.2, 0.58, 15.99], [-3.1, 4.96, 17.78], [-3.1, 3.07, 17.78], [-4.65, 2.48, 18.68], [-4.65, 0.58, 18.68], [-4.65, 4.97, 20.48], [-4.65, 3.07, 20.48], [-6.2, 2.48, 21.36], [-6.21, 0.59, 21.36], [-3.12, 0.02, 23.19], [-3.09, 3.1, 23.18], [-4.65, 2.42, 23.98], [-4.65, 0.62, 23.98], [-0.0, 4.84, 7.29], [-0.0, 3.09, 7.09], [-1.55, 2.5, 7.86], [-1.55, 0.6, 7.92], [-1.55, 4.95, 9.77], [-1.55, 3.06, 9.73], [-3.1, 2.49, 10.61], [-3.1, 0.59, 10.62], [0.0, 4.96, 12.41], [0.0, 3.07, 12.41], [-1.55, 2.48, 13.31], [-1.55, 0.58, 13.31], [-1.55, 4.96, 15.1], [-1.55, 3.07, 15.1], [-3.1, 2.48, 15.99], [-3.1, 0.58, 15.99], [0.0, 4.96, 17.78], [0.0, 3.07, 17.78], [-1.55, 2.48, 18.68], [-1.55, 0.58, 18.68], [-1.55, 4.97, 20.48], [-1.55, 3.07, 20.47], [-3.1, 2.48, 21.36], [-3.09, 0.59, 21.36], [-0.0, 0.02, 23.22], [-9.3, 3.11, 23.13], [-1.53, 2.44, 23.93], [-1.57, 0.62, 24.03], [-6.21, 4.84, 7.29], [-6.2, 3.09, 7.09], [-7.75, 2.5, 7.86], [-7.76, 0.6, 7.92], [-7.76, 4.95, 9.77], [-7.76, 3.06, 9.73], [-0.0, 2.49, 10.61], [-0.0, 0.59, 10.62], [-6.2, 4.96, 12.41], [-6.2, 3.07, 12.41], [-7.75, 2.48, 13.31], [-7.75, 0.58, 13.31], [-7.75, 4.96, 15.1], [-7.75, 3.07, 15.1], [-9.3, 2.48, 15.99], [-9.3, 0.58, 15.99], [-6.2, 4.96, 17.78], [-6.2, 3.07, 17.78], [-7.75, 2.48, 18.68], [-7.75, 0.58, 18.68], [-7.76, 4.97, 20.48], [-7.75, 3.07, 20.47], [-9.3, 2.48, 21.33], [-9.3, 0.59, 21.38], [-6.18, 0.02, 23.19], [-6.22, 3.1, 23.18], [-7.78, 2.44, 23.92], [-7.74, 0.62, 24.03], [-2.35, 0.25, 36.14], [-4.68, 2.25, 36.13], [-4.67, 2.68, 33.1], [-2.34, -0.26, 33.1], [-7.02, 0.37, 29.75], [-4.67, 2.35, 29.75], [-4.67, 3.21, 26.72], [-2.26, 0.17, 26.52], [-7.0, 0.25, 36.14], [-0.02, 2.25, 36.13], [-0.01, 2.68, 33.1], [-6.99, -0.26, 33.1], [-2.32, 0.37, 29.75], [-0.02, 2.39, 29.81], [-0.02, 3.01, 26.68], [-7.08, 0.16, 26.51]], "largest_force_eV_per_A": 0.048}, "notes_on_the_results": {"warnings": ["Bi has few states at its Fermi level, which its faces, strain or doping can therefore move, and it's calculated without spin–orbit coupling."]}, "run_times": ["structure search with the learned potential PET-MAD and D3 (100 atoms): 248 s on 16 vCPUs (Intel Xeon).", "r²SCAN+rVV10 potentials and edges of a bulk crystal in our DFT code (4 atoms): 4 s on 16 vCPUs (AMD EPYC).", "HSE06 band edges of a bulk crystal in our DFT code (4 atoms): 8 s on 16 vCPUs (Intel Xeon).", "r²SCAN+rVV10 relaxation of a slab in our DFT code, 3 runs (16 to 100 atoms): 16 to 351 s each on 16 vCPUs (AMD EPYC, Intel Xeon).", "r²SCAN+rVV10 single point of a slab in our DFT code, 3 runs (16 to 100 atoms): 49 to 365 s each on 16 vCPUs (Intel Xeon)."]}